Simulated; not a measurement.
{"material": "amorphous Al₄₁Si₃₅La₂₄ oxynitride with 34% N", "family": "silicate, aluminate and oxynitride glasses", "design": {"Al": 41, "Mg": 0, "Sr": 0, "La": 24, "Y": 0, "Sc": 0, "Ta": 0, "Ti": 0, "nitrogen": 34}, "nominal_atomic_percent": {"Al": 16.86, "Si": 14.39, "La": 9.87, "O": 38.86, "N": 20.02}, "method": "One small cell of this glass, which a learned potential quenched from the melt. r²SCAN in the DFT code relaxed the atoms without spin, in a cell whose volume the potential had set, and HSE06 was run on the result. A gap lies between a cell's highest filled and lowest empty levels at Γ, so tail and defect states count. The formation energy is from the elements' crystals and O₂ and N₂ molecules, with no correction. The quench is many orders of magnitude faster than any real melt's, and the glass has no hydrogen or pores, so a deposited film may be denser or lighter. This composition may crystallise, unmix or lose nitrogen when it is really melted.", "check_against_measurements": "None of these values has been checked against measurements.", "atoms_in_the_cell": {"Al": 14, "La": 8, "N": 16, "O": 31, "Si": 11}, "shows_crystalline_order": false, "formation_energy_ev_per_atom": -2.535, "r2scan_gap_ev": 3.017, "hse06_gap_ev": 4.256, "relaxation": {"converged": true, "steps": 15, "energy_change_ev": -0.21, "largest_force_left_ev_per_angstrom": 0.049}, "structure_from_the_learned_potential": {"cubic_cell_side_angstrom": 10.158, "positions_angstrom": {"Al": [[9.596, 7.416, 4.286], [2.935, 3.123, 8.681], [5.507, 7.942, 9.776], [6.159, 4.821, 2.961], [3.625, 6.946, 1.86], [7.948, 7.07, 1.337], [7.857, 7.188, 8.221], [8.467, 4.165, 0.874], [2.87, 2.072, 4.673], [8.489, 9.845, 6.444], [6.674, 10.128, 8.195], [2.734, 7.625, 4.548], [6.536, 10.018, 1.378], [9.955, 2.141, 5.781]], "La": [[0.769, 8.41, 0.325], [5.236, 4.77, 0.044], [4.717, 5.923, 6.683], [0.924, 1.908, 1.675], [0.983, 5.232, 6.483], [5.909, 8.607, 4.604], [3.331, 10.125, 7.599], [6.014, 2.298, 5.817]], "N": [[6.954, 4.444, 6.59], [8.884, 7.191, 9.925], [3.562, 8.428, 3.032], [4.439, 5.375, 2.444], [9.603, 1.235, 9.645], [7.839, 3.558, 9.326], [9.983, 0.622, 6.748], [6.792, 0.847, 9.989], [7.262, 5.365, 1.592], [8.937, 7.965, 2.635], [4.754, 0.262, 1.332], [0.033, 4.757, 0.43], [1.875, 4.077, 2.585], [7.393, 0.38, 2.935], [8.983, 5.689, 7.883], [4.355, 1.977, 8.933]], "O": [[4.137, 7.148, 0.217], [5.246, 9.171, 8.567], [8.564, 2.013, 4.676], [3.936, 3.468, 4.386], [1.937, 6.492, 1.422], [1.3, 9.648, 8.622], [2.637, 4.126, 10.151], [8.981, 5.902, 4.978], [1.319, 2.725, 5.166], [7.069, 7.139, 6.38], [8.705, 2.76, 1.997], [10.102, 0.292, 2.902], [5.482, 2.874, 1.112], [2.838, 1.026, 3.257], [2.147, 10.028, 1.152], [6.215, 6.638, 8.797], [6.622, 3.156, 3.572], [7.502, 1.537, 7.726], [3.906, 1.198, 5.797], [3.23, 4.419, 7.481], [1.667, 2.01, 8.206], [6.607, 8.279, 1.003], [8.028, 8.964, 7.95], [1.032, 7.519, 4.944], [6.619, 10.08, 6.173], [6.318, 5.882, 4.416], [9.49, 3.445, 6.907], [3.91, 8.036, 5.86], [1.151, 6.489, 8.706], [8.698, 8.987, 4.859], [2.949, 5.812, 4.637]], "Si": [[7.833, 2.097, 3.212], [1.624, 4.89, 1.111], [9.9, 5.941, 9.323], [8.242, 4.167, 7.736], [5.149, 1.559, 0.211], [8.82, 9.575, 3.229], [7.474, 5.746, 5.59], [0.437, 0.88, 8.304], [3.248, 4.63, 3.439], [8.054, 1.836, 9.299], [3.376, 9.998, 2.24]]}}, "structure_relaxed_by_dft": {"cubic_cell_side_angstrom": 10.158, "positions_angstrom": {"Al": [[9.558, 7.399, 4.307], [2.918, 3.108, 8.722], [5.514, 7.926, 9.766], [6.141, 4.79, 2.907], [3.599, 6.951, 1.802], [7.945, 7.042, 1.293], [7.886, 7.205, 8.23], [8.474, 4.16, 0.848], [2.849, 2.077, 4.712], [8.482, 9.918, 6.447], [6.668, 10.117, 8.238], [2.718, 7.626, 4.505], [6.562, 10.015, 1.39], [9.984, 2.15, 5.815]], "La": [[0.624, 8.615, 0.617], [5.218, 4.724, 10.118], [4.655, 5.927, 6.674], [0.929, 1.979, 1.66], [0.954, 5.233, 6.456], [5.911, 8.584, 4.58], [3.268, 10.14, 7.74], [5.928, 2.306, 5.833]], "N": [[6.945, 4.431, 6.598], [8.97, 7.24, 9.918], [3.498, 8.438, 2.976], [4.414, 5.37, 2.403], [9.598, 1.217, 9.671], [7.836, 3.531, 9.309], [10.027, 0.628, 6.764], [6.802, 0.852, 10.009], [7.256, 5.351, 1.548], [8.835, 7.915, 2.675], [4.803, 0.318, 1.416], [0.026, 4.769, 0.4], [1.857, 4.107, 2.582], [7.432, 0.381, 2.938], [8.967, 5.705, 7.888], [4.369, 2.009, 9.006]], "O": [[4.145, 7.122, 0.174], [5.239, 9.172, 8.576], [8.674, 1.968, 4.626], [3.932, 3.458, 4.377], [1.896, 6.534, 1.377], [1.241, 9.583, 8.709], [2.629, 4.127, 0.019], [8.956, 5.881, 4.987], [1.333, 2.779, 5.226], [7.04, 7.141, 6.339], [8.702, 2.746, 1.984], [10.15, 0.09, 2.688], [5.566, 2.914, 1.155], [2.802, 1.03, 3.296], [2.246, 0.04, 1.056], [6.263, 6.649, 8.805], [6.652, 3.148, 3.614], [7.52, 1.466, 7.71], [3.847, 1.227, 5.887], [3.307, 4.371, 7.508], [1.686, 1.946, 8.274], [6.617, 8.285, 0.982], [8.015, 8.973, 7.92], [1.019, 7.477, 4.899], [6.604, 10.102, 6.098], [6.296, 5.839, 4.395], [9.48, 3.443, 6.922], [3.902, 8.043, 5.809], [1.215, 6.324, 8.554], [8.778, 9.032, 4.87], [2.983, 5.815, 4.644]], "Si": [[7.856, 2.1, 3.223], [1.602, 4.92, 1.096], [9.964, 5.974, 9.29], [8.239, 4.182, 7.743], [5.194, 1.601, 0.27], [8.823, 9.545, 3.225], [7.442, 5.729, 5.584], [0.43, 0.832, 8.351], [3.241, 4.63, 3.43], [8.064, 1.822, 9.291], [3.375, 10.051, 2.237]]}}, "run_times": ["a learned potential's quench at 7 K/ps in LAMMPS, 4 melts to a run, 4 runs (399 to 401 atoms): 3,296 to 3,899 s each on 4 vCPUs (AMD EPYC, Intel Xeon).", "a learned potential's quench of 6 small cells in LAMMPS (80 atoms): 234 s on 4 vCPUs (AMD EPYC).", "r²SCAN relaxation, 6 runs (78 to 80 atoms): 48 to 81 s each on 16 vCPUs (AMD EPYC, Intel Xeon).", "r²SCAN single point, 6 runs (78 to 80 atoms): 6 to 11 s each on 16 vCPUs (AMD EPYC, Intel Xeon).", "HSE06 single point, 6 runs (78 to 80 atoms): 14 to 23 s each on 16 vCPUs (AMD EPYC)."]}